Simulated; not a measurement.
{"series": "Adsorption of N on rutile SnO₂(110)", "what_changes": "how the surface is ended", "about": "These values are gathered from the members' own records, and the series may have further members that aren't given here. A pair of members is compared in the methods that have both. The methods disagree on it if two put it in opposite orders, each by more than any stated margin, and it's otherwise too close to tell if one is within that margin. Signs are counted likewise. A percentage is null where the mean size is within the margin. Agreement between methods doesn't show that they're right.", "quantities": [{"quantity": "adsorption energy, in eV", "methods_and_checks": ["Plane-wave PAW DFT, with one adsorbate in a periodic slab's cell. A learned potential proposed the poses, r²SCAN+rVV10 relaxed the best, and the other functionals took its lowest structure, which they relaxed again on metals and left as it was elsewhere, so another form may be lower in them. Each value is for the lowest structure found in which the adsorbate stays whole, counted from the clean slab and the free adsorbate, and is negative for binding. A member that reacted in every start, or in effect in its lowest structure, is missing. Reactions weren't searched for and no barrier was calculated, so a member with no remark on a lower product may be only metastable too. Members can also differ in their cell, as each one's coverage shows, and unlike surfaces in their slab's thickness and in how fully they're ended."], "members": [{"member": "bare rutile SnO₂(110)", "note": "0.8 per nm²; N bonded to the surface's O at 1.31 Å; on a denser k-mesh than usual; this state may have a partly filled band, so its energy may depend more than usual on the coverage; the search also met a lower product of a reaction, at -2.12 eV in r²SCAN+rVV10; that product may have a partly filled band, so its energy may depend more than usual on the coverage; its class is unchecked against measurements; its own record has a doubt", "r²SCAN+rVV10": -1.73, "rev-vdW-DF2": -2.21, "RPBE-D3": -2.03}, {"member": "fluorinated rutile SnO₂(110), with 4.7 terminal F and 4.7 bridging F per nm²", "note": "0.8 per nm²; no bond to the surface; the search also met a lower product of a reaction, at -0.48 eV in r²SCAN+rVV10; its class is unchecked against measurements", "r²SCAN+rVV10": -0.11, "rev-vdW-DF2": -0.09, "RPBE-D3": -0.07, "HSE06-D3": -0.08, "ωB97M-V": -0.09}, {"member": "hydroxylated rutile SnO₂(110), with 4.7 terminal OH and 4.7 bridging OH per nm²", "note": "0.8 per nm²; N bonded to the surface's O at 1.26 Å, hydrogen-bonded, with 1 O–H bond of the slab opened; on a denser k-mesh than usual; this state may have a partly filled band, so its energy may depend more than usual on the coverage; the search also met a lower product of a reaction, at -1.38 eV in r²SCAN+rVV10; that product may have a partly filled band, so its energy may depend more than usual on the coverage; its class is unchecked against measurements; its own record has a doubt", "r²SCAN+rVV10": -1.14, "rev-vdW-DF2": -1.84, "RPBE-D3": -1.68}], "agreement": {"margin": 0.05, "all methods": {"on_each_member's_sign": {"agree": 3, "disagree": 0}, "on_each_pair's_order": {"agree": 3, "disagree": 0}}, "rev-vdW-DF2 against r²SCAN+rVV10": {"on_each_member's_sign": {"agree": 3, "disagree": 0}, "on_each_pair's_order": {"agree": 3, "disagree": 0}, "mean_difference": -0.387, "mean_absolute_difference_as_percent_of_the_mean_size": 40.3, "mean_absolute_difference_in_changes_between_members_as_percent_of_their_mean_size": 44.4}, "RPBE-D3 against r²SCAN+rVV10": {"on_each_member's_sign": {"agree": 3, "disagree": 0}, "on_each_pair's_order": {"agree": 3, "disagree": 0}, "mean_difference": -0.267, "mean_absolute_difference_as_percent_of_the_mean_size": 29.5, "mean_absolute_difference_in_changes_between_members_as_percent_of_their_mean_size": 35.8}}}]}